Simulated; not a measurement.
{"property": "nucleation of a metal on a surface: a small cluster, flat against heaped", "metal": "Rh", "atoms": 3, "substrate": "TiN(111), with a full layer of O in the places of the next N", "series": ["Rh clusters on TiN(111), with a full layer of O in the places of the next N, by the number of atoms", "Clusters of 3 atoms on TiN(111), with a full layer of O in the places of the next N, by the metal", "Clusters of 3 Rh atoms, by the substrate"], "slab": "The slab was cut from the bulk crystal, with 7 atomic layers, of which 4 are Ti. The lowest 3 are held at the bulk's places. A held layer of O covers its back. Its cell has 108 atoms. The full, ordered layer is an idealised ending.", "method": "Plane-wave PAW DFT, with a dipole correction, a 3×3 k-mesh and 0.15 eV of Gaussian smearing, from which the energies are extrapolated to none. r²SCAN+rVV10 (cutoff 570 eV) chose the structures. RPBE (510 eV) and PBEsol (510 eV) relaxed those again wherever they give a value, with no wider search. All are on r²SCAN+rVV10's lattice. In the DFT code each final energy had a search for lower electronic states with collinear spins, which doesn't try every magnetic order. There is no spin–orbit, zero-point or thermal term, and no vibrations were calculated. The free atom is in each method's lowest state, which needn't be the real atom's.", "search": "The learned potentials PET-MAD-S v1.6.0 and PET-OMat-S v1.0.0 (with D3) and a third one relaxed 370 random, grown and altered starts, and any that split or came within 4.3 Å of its periodic image was dropped. r²SCAN+rVV10 at 450 eV on a 2×2 k-mesh shifted off Γ began to relax 19 of their low structures, and went on with 6, of which 4 had the full settings. A potential also chose some of the relaxations' steps, but every structure here ends on DFT's own forces (at most 0.06 eV/Å, or 0.08 in the other relaxed methods).", "definitions": "A cluster is heaped if an atom sits on top of others, or stands over 1.2 Å above one and clearly further from the slab, so an upright one counts. Any other is called flat, and can be tilted, puckered or even three-dimensional. Either may be a saddle. One under which a bond of the slab has parted counts apart, as reacted. Reactions, alloying and defects weren't searched for. But for their difference, the energies are of the lower of flat and heaped, and a positive binding is a gain.", "known_errors": "This method missed our own marks against measurements. In r²SCAN+rVV10, dimers' binding on metals had a median error of 47% (0.09 eV; always guessing the measured median gives 34%), too strong in 6 of 14, with the right sign in 10 of 11 changes over 0.1 eV. Lone atoms' binding, nearly all on metals, had a median error of 26% (0.53 eV; always guessing the measured median gives 15%), too strong in 21 of 26, with the right sign in 48 of 62 changes over 0.1 eV. Whether the flat cluster of six is the lower gave the observed wetting in 50 of 59 pairs, and wrongly said 'wets' in 9 and 'does not wet' in 0, while guessing that metals alone are wetted gets 50. No nitride, silica or passivated face was among these. A search of twice the effort from another seed, on 25 random pairs of this sort, ended over 0.1 eV lower for 8 of 129 structures and as much higher for 1 (by at most 1.2 eV, or 11% of that one's binding against free atoms). It found 6 forms that the first hadn't, and missed 3. With a denser mesh (and a metal one layer thicker) or a wider sheet, the binding per atom of 12 clusters of four against free atoms moved by at most 0.09 eV (2%). Heaped less flat moved by at most 0.11 eV (10% of its mean size), but for one case whose new search missed the lowest heap, by 2.0 eV.", "doubts": ["Some of these results are doubtful; see the notes after them."], "energies_eV": {"heaped less flat, for the whole cluster (positive if flat is lower)": {"r²SCAN+rVV10": 0.43, "RPBE": -0.07, "PBEsol": 0.92}, "binding per atom, against lone adatoms": {"r²SCAN+rVV10": 0.55, "RPBE": 0.68, "PBEsol": 0.39}, "binding of the last atom, against a lone adatom": {"r²SCAN+rVV10": 1.27, "RPBE": 1.55, "PBEsol": 1.17}, "energy per atom over the bulk metal": {"r²SCAN+rVV10": 2.91, "RPBE": 2.71, "PBEsol": 3.0}, "binding per atom, against free atoms": {"r²SCAN+rVV10": 2.88, "RPBE": 2.28, "PBEsol": 3.68}}, "agreement_on_the_sign": {"heaped less flat, for the whole cluster (positive if flat is lower)": "the methods disagree", "binding per atom, against lone adatoms": "all 3 methods agree"}, "reacted_over_the_lowest_intact_in_r²SCAN+rVV10_eV": -0.33, "structures_in_r²SCAN+rVV10": {"surface_cell_ang": [[10.35, 0.0], [-5.17, 8.96]], "flat": {"shape": "planar", "raised_atoms": 0, "distances_between_neighbours_ang": [2.44, 2.48, 2.48], "each_atom's_nearest_in_the_slab_ang": ["O 2.11", "O 2.03, O 2.12", "O 1.95"], "heights_over_the_clean_slab's_highest_atom_but_H_ang": [1.78, 1.15, 1.92], "largest_move_of_a_slab_atom_but_H_ang": 0.32, "bader_charge_e": 0.71, "atoms'_Hirshfeld_moments_muB": [0.9, 0.0, 0.1], "moment_of_the_cell_muB": 0.9, "work_function_eV": 4.26, "binding_within_the_cluster_lifted_off_and_frozen_eV": 5.58, "binding_of_that_frozen_cluster_to_the_slab_eV": 3.05, "distance_to_its_periodic_image_ang": 8.0, "atoms_from_its_middle_ang": ["Rh 1.36 -0.38 0.16", "Rh -0.98 -0.95 -0.47", "Rh -0.38 1.33 0.31"], "nearest_slab_atoms_ang": ["O -0.04 1.15 -1.61", "O -0.07 -2.40 -1.57", "O 2.61 -0.68 -1.51", "O -2.80 -0.71 -1.53", "Ti 0.76 -0.65 -2.29", "Ti -1.79 -2.17 -2.56", "Ti -1.80 0.76 -2.43", "O -2.64 2.34 -1.59", "O -0.05 3.85 -1.63", "N -0.91 -0.66 -3.71"]}, "heaped": {"shape": "planar", "raised_atoms": 1, "distances_between_neighbours_ang": [2.29, 2.42, 2.64], "each_atom's_nearest_in_the_slab_ang": ["O 4.14", "O 2.20, O 2.20", "O 2.11"], "heights_over_the_clean_slab's_highest_atom_but_H_ang": [3.82, 1.63, 2.15], "largest_move_of_a_slab_atom_but_H_ang": 0.08, "bader_charge_e": 0.82, "atoms'_Hirshfeld_moments_muB": [2.0, 1.8, 1.9], "moment_of_the_cell_muB": 5.7, "work_function_eV": 4.6, "binding_within_the_cluster_lifted_off_and_frozen_eV": 5.61, "binding_of_that_frozen_cluster_to_the_slab_eV": 2.6, "distance_to_its_periodic_image_ang": 7.8, "atoms_from_its_middle_ang": ["Rh -0.18 -0.01 1.29", "Rh -1.20 0.02 -0.91", "Rh 1.38 -0.01 -0.38"], "nearest_slab_atoms_ang": ["O 1.63 0.02 -2.48", "O -1.03 -1.51 -2.48", "O -1.03 1.55 -2.48", "Ti -0.14 0.02 -3.50", "O -3.56 0.02 -2.51", "Ti -2.74 -1.49 -3.52", "Ti -2.74 1.53 -3.52"]}, "reacted": {"shape": "planar", "distances_between_neighbours_ang": [2.45, 2.45, 2.5], "each_atom's_nearest_in_the_slab_ang": ["O 2.08, O 2.32", "O 2.08, O 2.32", "O 1.90"], "heights_over_the_clean_slab's_highest_atom_but_H_ang": [1.05, 1.05, 2.12], "slab_bonds_parted": {"O–Ti": 1}, "largest_move_of_a_slab_atom_but_H_ang": 1.39, "bader_charge_e": 0.36, "atoms'_Hirshfeld_moments_muB": [0.0, 0.0, 0.0], "moment_of_the_cell_muB": 0.0, "work_function_eV": 4.2, "distance_to_its_periodic_image_ang": 8.3, "atoms_from_its_middle_ang": ["Rh -0.78 1.15 -0.36", "Rh 1.38 -0.10 -0.36", "Rh -0.61 -1.05 0.71"], "nearest_slab_atoms_ang": ["O -0.85 -1.48 -1.12", "O -0.13 2.84 -1.37", "O 2.53 1.31 -1.37", "O -2.88 1.25 -1.34", "O 2.53 -1.87 -1.34", "Ti 0.71 1.23 -2.38", "Ti 0.72 -1.76 -2.22", "Ti -1.89 -0.26 -2.22", "Ti -1.85 2.64 -2.32", "Ti 3.21 -0.28 -2.32", "N -1.04 1.20 -3.56", "N 1.56 -0.30 -3.56", "O -3.04 -1.82 -1.36", "O -0.05 -3.54 -1.36"]}}, "lone_adatom": {"binding_against_the_free_atom_eV": {"r²SCAN+rVV10": 2.33, "RPBE": 1.6, "PBEsol": 3.28}, "in_r²SCAN+rVV10": {"each_atom's_nearest_in_the_slab_ang": ["O 2.13, O 2.13, O 2.13"], "heights_over_the_clean_slab's_highest_atom_but_H_ang": [1.0], "largest_move_of_a_slab_atom_but_H_ang": 0.21, "bader_charge_e": 0.25, "atoms'_Hirshfeld_moments_muB": [0.0], "moment_of_the_cell_muB": 0.0, "work_function_eV": 5.0}}, "free_atom's_unpaired_electrons": {"r²SCAN+rVV10": 3.0, "RPBE": 3.0, "PBEsol": 3.0}, "bulk_metal_cohesive_energy_eV": {"r²SCAN+rVV10": 5.79, "RPBE": 4.99, "PBEsol": 6.67}, "clean_slab_in_r²SCAN+rVV10": {"work_function_eV": 5.64}, "other_runs": "Those of the lone adatom, the clean slab and the other references are in this pair's record of two atoms, and each smaller cluster's in its own.", "notes_on_the_results": {"doubts": ["With 2 and 3 Rh a reacted structure lies lower in r²SCAN+rVV10, so the intact ones that the energies use are only metastable."]}, "run_times": ["relaxations with a learned potential, and not DFT, 4 runs (111 atoms): 1 to 20 s each on one shared H100.", "search for a cluster's structures on the learned potential PET-MAD-S v1.6.0 (111 atoms): 546 s on 8 vCPUs (AMD EPYC).", "search for a cluster's structures on the learned potential PET-OMat-S v1.0.0 (111 atoms): 387 s on 8 vCPUs (AMD EPYC).", "r²SCAN+rVV10 points of a first look at a cluster, in the DFT code, 11 runs (111 atoms): 89 to 440 s each on 16 vCPUs (AMD EPYC, Intel Xeon).", "r²SCAN+rVV10 points of a first look at a cluster (first steps chosen on PET-MAD-S v1.6.0, corrected to them), in the DFT code, 5 runs (111 atoms): 114 to 624 s each on 16 vCPUs (AMD EPYC, Intel Xeon).", "r²SCAN+rVV10 points of a first look at a cluster (first steps chosen on PET-OMat-S v1.0.0, corrected to them), in the DFT code, 3 runs (111 atoms): 253 to 365 s each on 16 vCPUs (Intel Xeon).", "r²SCAN+rVV10 points that relax a cluster (first steps chosen on PET-MAD-S v1.6.0, corrected to them), in the DFT code, 3 runs (111 atoms): 135 to 490 s each on 16 vCPUs (AMD EPYC, Intel Xeon).", "r²SCAN+rVV10 points that relax a cluster (first steps chosen on PET-OMat-S v1.0.0, corrected to them), in the DFT code (111 atoms): 494 s on 16 vCPUs (AMD EPYC).", "r²SCAN+rVV10 points that relax a cluster, with the search for lower states (first steps chosen on PET-MAD-S v1.6.0, corrected to them), in the DFT code, 3 runs (111 atoms): 566 to 2,271 s each on 32 vCPUs (Intel Xeon).", "r²SCAN+rVV10 points that relax a cluster, with the search for lower states, in the DFT code (111 atoms): 1,541 s on 32 vCPUs (Intel Xeon).", "RPBE points that relax a cluster, with the search for lower states (first steps chosen on PET-MAD-S v1.6.0, corrected to them), in the DFT code (111 atoms): 368 s on 32 vCPUs (Intel Xeon).", "PBEsol points that relax a cluster, with the search for lower states (first steps chosen on PET-MAD-S v1.6.0, corrected to them), in the DFT code (111 atoms): 558 s on 32 vCPUs (AMD EPYC).", "r²SCAN+rVV10 single points of a cluster lifted off its slab, with the search for lower states, in the DFT code, 2 runs (3 atoms): 214 to 237 s each on 8 vCPUs (AMD EPYC).", "RPBE points that relax a cluster, with the search for lower states, in the DFT code (111 atoms): 357 s on 32 vCPUs (AMD EPYC).", "PBEsol points that relax a cluster, with the search for lower states, in the DFT code (111 atoms): 486 s on 32 vCPUs (AMD EPYC)."]}